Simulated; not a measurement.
{"formula": "Ti2Pt2Ag", "space_group": "P4/mbm", "property": "orbital make-up of the electronic states", "method": {"name": "r²SCAN, with Löwdin's projections of the states", "program": "our DFT code", "known_error": "In our tests on 61 crystals, our DFT code and VASP agreed within 0.05 eV on a centre and 1 point on a share nine times in ten, but another choice of orbitals often changes a share by 10 to 60% of itself, and typically moves a centre by 0.1 eV, or by 0.3 for an early metal's d and 0.7 for a metal's p."}, "notes": ["Our DFT code projects the states on free atoms' orbitals, made orthogonal by Löwdin's method, and our own script averages over energy, so counts and shares are approximate.", "A shell's centre is the mean energy of the middle 80% of its filled states, over all its element's atoms, and its marks are the means around their 10% and 90% points. Its count includes its share of the bonds, so a formally empty shell has one too.", "Energies are from the Fermi level, and states are counted down to −12 eV, or −17 for Ti 3d. A shell may have gaps between its marks, so its centre is a mean and needn't be a level. Weight in a distant band can pull a mark far out, and the centre too.", "Densities of states are of both spins, and are converged to about 5%, except beside narrow peaks and in dips. Those at the Fermi level are averaged over about 0.1 eV, so beside a steep edge they take in its tail.", "The rest of the states lies in shells that aren't named, such as most elements' outer s, or in no orbital, as between the atoms. Most metals' empty p shells aren't projected on, so their neighbours' counts and shares take in part of that weight.", "These states are calculated without spin–orbit coupling, which would split Pt 5d."], "caution": "The crystal's structure or ground state is in some doubt; see the notes after the results.", "structure": {"cell": {"a": 7.597, "c": 2.854}, "sites": [["Ti", "4g", 0.1623, 0.6623, 0], ["Pt", "4h", 0.3662, 0.8662, 0.5], ["Ag", "2b", 0, 0, 0.5]], "relaxed_in": "r²SCAN", "starting_structure": "a guess, made by putting other elements into a known structure and scaling its cell"}, "values": {"filled_shells": {"Ti 3d": {"electrons_per_atom": 2.9, "centre_eV": -2.35, "lower_mark_eV": -5.6, "upper_mark_eV": -0.3}, "Pt 5d": {"electrons_per_atom": 8.9, "centre_eV": -4.28, "lower_mark_eV": -5.9, "upper_mark_eV": -2.7}, "Ag 4d": {"electrons_per_atom": 9.8, "centre_eV": -4.75, "lower_mark_eV": -5.8, "upper_mark_eV": -3.3}}, "states_at_the_fermi_level_per_eV_per_atom": 0.61, "mean_states_per_eV_per_atom_in_ranges_from_the_fermi_level": {"−1.5 to 0 eV": 0.55, "−0.3 to 0 eV": 0.64, "0 to 0.3 eV": 0.64, "0 to 1.5 eV": 0.93}, "shares_at_the_fermi_level_percent": {"Ti 3d": 72, "Pt 5d": 13, "Ag 4d": 2, "the rest": 13}, "states_at_the_fermi_level_per_eV_per_atom_of_its_element": {"Ti 3d": 1.1, "Pt 5d": 0.19, "Ag 4d": 0.055}}, "ground_state": {"method": "r²SCAN", "program": "our DFT code", "energy_above_hull_meV_per_atom": 63, "magnetic_order": "ferromagnetic", "kind_of_order_is_decided_in_this_method": false}, "notes_on_the_results": {"notes": ["Within 1.5 eV of the Fermi level the density of states, per eV and atom and averaged over about 0.1 eV, is highest (1.89) at the upper end of that range. Within 1.5 eV of the Fermi level it is lowest (0.39) at −1.40 eV.", "The remaining notes are on the crystal's structure and ground state.", "The crystal's relaxation moved far from the starting structure.", "The magnetic order is undecided, since the lowest states are too close to rank with confidence. DFT often gives a metal weak moments that the real one lacks, so this one's may not be real."]}, "run_times": {"this_property": ["Our DFT code, r²SCAN single point with density of states (10 atoms, 300 k-points, 1,863-point k-mesh for the density of states, spin-polarised): 36 s on 16 vCPUs (AMD EPYC)."]}}